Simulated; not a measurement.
{"series": "Pairs of F on a site of O with a defect on a site of O in zircon-type ZrSiO4, at the charge +1", "what_changes": "the partner", "about": "These values are gathered from the members' own records, and the series may have further members that aren't given here. A pair of members is compared in the methods that have both. The methods disagree on it if two put it in opposite orders, each by more than any stated margin, and it's otherwise too close to tell if one is within that margin. Signs are counted likewise. A percentage is null where the mean size is within the margin. Agreement between methods doesn't show that they're right.", "quantities": [{"quantity": "the relaxation volume with the Fermi level tied to the conduction band's edge, in Å³", "methods_and_checks": ["Plane-wave PAW DFT, from supercells' stresses, with each method on its own lattice. Against measurements, and as a share of their mean size, HSE06 missed the volumes of 12 dopants in Si, Ge, GaAs and diamond by 20% on average, the pressure shifts of 16 levels in Si, Ge, GaAs and InP by 19%, and the traceless dipoles of 6 defects in Si and diamond by 26%, with every clear sign right. Most of those levels' shifts are largely the band's own. No other host was checked, and so no oxide or nitride."], "members": [{"member": "N on a site of O", "HSE06": 8.3, "DD-r²SCAN": 8.1, "r²SCAN": 8.2}, {"member": "a vacancy of O", "HSE06": 1.8, "DD-r²SCAN": 1.6, "r²SCAN": 1.8}], "agreement": {"margin": 0.7, "all methods": {"on_each_member's_sign": {"agree": 2, "disagree": 0}, "on_each_pair's_order": {"agree": 1, "disagree": 0}}, "DD-r²SCAN against HSE06": {"on_each_member's_sign": {"agree": 2, "disagree": 0}, "on_each_pair's_order": {"agree": 1, "disagree": 0}, "mean_difference": -0.2, "mean_absolute_difference_as_percent_of_the_mean_size": 4.0, "mean_absolute_difference_in_changes_between_members_as_percent_of_their_mean_size": 0.0}, "r²SCAN against HSE06": {"on_each_member's_sign": {"agree": 2, "disagree": 0}, "on_each_pair's_order": {"agree": 1, "disagree": 0}, "mean_difference": -0.05, "mean_absolute_difference_as_percent_of_the_mean_size": 1.0, "mean_absolute_difference_in_changes_between_members_as_percent_of_their_mean_size": 1.5}}}]}